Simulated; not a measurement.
{"reaction": "PtCl2(CO) + HCl → PtHCl3(CO)", "what": "Oxidative addition in the gas: the metal inserts into the Cl–H bond of HCl.", "about": "One reaction of two uncharged molecules in the gas. The first is a precursor for atomic layer or chemical vapour deposition, a fragment of one or the product of its earlier exchanges, and the other a co-reactant, etchant, by-product or radical that it may meet. Such reactions run where doses overlap, and are only analogues of those on a surface. The reaction was listed by rule, so the same pair may react faster in another way, and its molecules may never have been made. Each is taken as a monomer, though some, such as BH3 and many of Al's, dimerise. Formulas show which atoms are joined, and no multiple bonds.", "method": {"program": "PySCF 2.15.1, in Gaussian basis sets with density fitting. Elements beyond Kr have scalar-relativistic core potentials, and lighter ones no relativity.", "search": "The learned potential OrbMol-v2 searched each molecule's shapes, conformers and spins. It sought the path from random guesses with the bonds half made, and by drawing the free molecules together, and followed each saddle down on both sides. Isomers of one complex are taken to interconvert freely.", "structures": "The lowest few forms of each molecule and the lowest path's saddles were relaxed in ωB97X-D3(BJ), in def2-TZVP with def2-SVP on C and H. So were that path's intermediates, and the reactants' complex and the deepest one where the potential binds them by over 34 kJ/mol, in one whole spin. That functional also gave the harmonic vibrations (by finite differences), the dipoles, the Mayer bond orders and the Hirshfeld charges, whose free atoms are spherical, spin-restricted Hartree–Fock ones.", "energies": "Single points on those structures in def2-TZVPD, with no counterpoise correction. ωB97M-V is the main method, and each molecule has the spin that is lowest in it. Open shells are unrestricted, and so is a singlet saddle, pair's complex or molecule with a partly filled d shell, where ωB97X-D3(BJ) finds that lower. Those states were tested for stability only in that functional, from which the others start. The d⁰ molecules of Cr, Ru and Os were tested too, unless a doubt says otherwise, but are taken as open shells only where all four functionals prefer that by 8 kJ/mol or more, since exact exchange favours it. Other singlet molecules are restricted and untested. r²SCAN has no exact exchange, and usually puts barriers too low. Spin–orbit coupling is left out, but for the levels of free O, OH and halogen atoms, which are from separate first-order PBE0 runs in our DFT code.", "CCSD(T)": "On restricted Hartree–Fock orbitals with a frozen core, in def2-TZVPP, plus MP2's change on going to def2-QZVPP. It isn't extrapolated to a complete basis. Transition metals' outer s and p shells, and the d shells of Ga to Br and In to I, are correlated in these valence bases with no counterpoise correction, which overbinds their saddles and complexes (by up to 26 kJ/mol, or 39%, in a few tests in MP2).", "thermal_terms": "Ideal gases at 1 bar, of rigid rotors with unscaled harmonic vibrations, each in one conformer. The entropy of modes under about 100 cm⁻¹ is damped by Grimme's formula. All the methods share these terms.", "rates": "Transition-state theory from the free reactants over each saddle, with Eckart's tunnelling. That is in series with their meeting, as hard spheres 5 Å across, and with the products' parting, by detailed balance with such a meeting (or for a single product, with its falling apart at kT/h). They're forward rates, in the limit of high pressure, with any complex in a steady state. An error of 10 kJ/mol changes one eightfold at 300 °C. The shared entropies' error can be tenfold too, and isn't in the spread."}, "known_errors": ["Against measurements on small molecules, ωB97M-V missed three of our five marks. Its reaction enthalpies are off by 7 kJ/mol on average (8%) in 27 cases with no transition metal, which passed, and by 20 (24%) in 14 with one, which missed. Its 16 rates of abstraction are off threefold on average, which passed. Its 12 other rates are off twentyfold, and their changes between like cases by 106%, which missed. The worst are its only two of transition metals: Ti(NMe2)4 with NH3 is ten million times too slow, for no known reason, and Fe(CO)4 with H2, which changes spin, 20,000 times too fast. Its 20 activation energies are off by 7 kJ/mol (42%), which missed. In that order CCSD(T), which lacks that Ti case, is off by 6%, 16%, elevenfold, eightfold and 21%. Four more cases have no calculated rate. Nearly all the rates are of silanes and germanes, and none is of Mo, W, Ru, Rh or Ir, nor of an exchange between centres, a silylation, an addition to an oxo or a transfer of O.", "In 47 random cases with a rate, most of them small, a separate search from other random starts gave one over ten times higher in 1 (2%), by 300,000 times, and over ten times lower in 2.", "DFT refines only the potential's lowest saddle for a stage, unless that fails. "], "molecules": {"PtCl2(CO)": {"spin": "singlet", "charges_e": ["Pt +0.41"], "dipole_D": 1.05, "symmetry_number": 2}, "HCl": {"spin": "singlet", "reacting_bonds": ["Cl–H 1.28 Å, order 0.99"], "charges_e": ["Cl -0.13"], "dipole_D": 1.26, "symmetry_number": 1}, "PtHCl3(CO)": {"spin": "singlet", "reacting_bonds": ["Pt–Cl 2.24 Å, order 0.86", "Pt–H 1.51 Å, order 0.90"], "charges_e": ["Pt +0.50"], "dipole_D": 4.11, "symmetry_number": 1}}, "the_parted_bond_in_the_product": "Cl–H 2.74 Å, order 0.06", "reaction_enthalpy_at_298_K_kJ_mol": {"ωB97M-V": 5.0, "PW6B95-D3(BJ)": 7.4, "PBE0-D3(BJ)": 0.2, "r²SCAN-D4": -13.6, "CCSD(T)": -1.2, "range": "21.0 kJ/mol, of values near zero", "signs": "differ"}, "of_which_zero_point_kJ_mol": 7.2, "reaction_entropy_at_298_K_J_mol_K": -141.0, "ωB97M-V_reaction_free_energy_at_1_bar_kJ_mol": {"100 °C": 57.6, "200 °C": 71.6, "300 °C": 85.5, "400 °C": 99.1}, "paths": [{"whole_spin": "singlet", "tries": 192, "path": "The lowest found. A lower one may exist.", "stages": [{"saddle_between": "the reactants' complex and the product, by descents in DFT", "imaginary_mode_cm-1": "645i", "enthalpy_over_the_free_reactants_at_298_K_kJ_mol": {"ωB97M-V": 15.1, "PW6B95-D3(BJ)": 14.1, "PBE0-D3(BJ)": 6.7, "r²SCAN-D4": -6.6, "CCSD(T)": 5.7, "range": "21.7 kJ/mol, 225% of their mean size", "signs": "differ"}, "of_which_zero_point_kJ_mol": 3.1, "entropy_at_298_K_J_mol_K": -140.8, "parting": ["Cl–H 1.84 Å, order 0.28"], "forming": ["Pt–Cl 2.33 Å, order 0.70", "Pt–H 1.56 Å, order 0.70"], "other_bonds_between_the_two": ["Cl–Cl 4.59 Å, order 0.12"], "charge_on_the_first_reactants_atoms_e": 0.06, "structure_Å": "Pt 0.00 0.00 0.00; C 1.22 0.98 1.14; O 1.94 1.55 1.79; Cl 1.81 -1.09 -0.82; Cl -1.36 -1.20 -1.34; Cl -1.84 1.06 0.94; H -0.71 1.31 -0.48"}], "lowest_complexes_found": [{"what": "the reactants' complex", "enthalpy_over_the_free_reactants_at_298_K_kJ_mol": {"ωB97M-V": -88.7, "PW6B95-D3(BJ)": -80.6, "PBE0-D3(BJ)": -84.3, "r²SCAN-D4": -80.5, "range": "8.2 kJ/mol, 10% of their mean size", "signs": "agree"}, "entropy_at_298_K_J_mol_K": -137.0, "parting": ["Cl–H 1.30 Å, order 0.90"], "forming": ["Pt–Cl 2.40 Å, order 0.44", "Pt–H 2.73 Å, order 0.00"], "charge_on_the_first_reactants_atoms_e": -0.22}]}], "rates": {"°C": [100, 200, 300, 400], "log10_rate_constant_cm3_per_molecule_and_s": {"ωB97M-V": [-15.8, -15.2, -14.8, -14.5], "PW6B95-D3(BJ)": [-15.7, -15.1, -14.7, -14.4], "PBE0-D3(BJ)": [-14.6, -14.3, -14.1, -13.9], "r²SCAN-D4": [-12.9, -12.9, -12.9, -12.9], "CCSD(T)": [-14.5, -14.2, -14.0, -13.8], "range": [2.9, 2.3, 1.9, 1.6]}, "ωB97M-V_log10_chance_per_collision": [-6.4, -5.8, -5.5, -5.2], "ωB97M-V_limited_at_300_°C_by": "a saddle", "ωB97M-V_tunnelling_factor_at_the_highest_saddle": [1.3, 1.2, 1.1, 1.1]}, "doubts": ["A single product has to lose its energy in collisions, so at a reactor's low pressure the rate can be far lower, or the product may fall apart in another way."], "run_times": ["search over shapes, conformers and spins, with the learned potential OrbMol-v2, 3 runs (2 to 7 atoms): 10 to 29 s each on 4 vCPUs (AMD EPYC, Intel Xeon).", "ωB97X-D3(BJ) relaxations and vibrations, and single points in four functionals, in PySCF, 2 runs (5 to 7 atoms): 673 to 1,601 s each on 16 vCPUs (AMD EPYC).", "ωB97X-D3(BJ) relaxations and vibrations, and single points in four functionals, in PySCF (2 atoms): 8 s on 4 vCPUs (AMD EPYC).", "search for a reaction's path, with the learned potential OrbMol-v2, 2 runs (7 atoms): 121 to 285 s each on 16 vCPUs (AMD EPYC, Intel Xeon).", "ωB97X-D3(BJ) saddle search and vibrations, and single points in four functionals, in PySCF (7 atoms): 849 s on 8 vCPUs (AMD EPYC).", "ωB97X-D3(BJ) relaxation of a complex, its vibrations, and single points in four functionals, in PySCF (7 atoms): 355 s on 8 vCPUs (AMD EPYC).", "CCSD(T) in a triple-zeta basis, and MP2 in that and a quadruple-zeta one, in PySCF, 2 runs (7 atoms): 489 to 585 s each on 16 vCPUs (AMD EPYC).", "CCSD(T) in a triple-zeta basis, and MP2 in that and a quadruple-zeta one, in PySCF (5 atoms): 563 s on 8 vCPUs (AMD EPYC).", "CCSD(T) in a triple-zeta basis, and MP2 in that and a quadruple-zeta one, in PySCF (2 atoms): 4 s on 4 vCPUs (AMD EPYC)."]}